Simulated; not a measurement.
{"material": "amorphous Ge₃₃Sb₁₃S₄₂.₁Se₁₁.₉", "family": "chalcogenide glasses", "design": {"Ge": 33, "As": 0, "Sb": 13, "Si": 0, "Ga": 0, "chalcogens": {"S": 78, "Se": 22}}, "nominal_atomic_percent": {"Ge": 33, "Sb": 13, "S": 42.12, "Se": 11.88}, "method": "One small cell of this glass, which a learned potential quenched from the melt. r²SCAN-D3 in the DFT code relaxed the atoms without spin, in a cell whose volume the potential had set, and HSE06 was run on the result. A gap lies between a cell's highest filled and lowest empty levels at Γ. The gap without tail states leaves about four orbitals per hundred atoms out of each band. The formation energy is from the elements' crystals, with no correction. The quench is many orders of magnitude faster than any real melt's, and the glass has no hydrogen or pores, so a deposited film may be denser or lighter. This composition may crystallise or unmix when it is really melted. In tests r²SCAN-D3 lowered the potential's resting cells by 20 to 75 meV/atom, so the potential's structures are approximate.", "check_against_measurements": "None of these values has been checked against measurements.", "atoms_in_the_cell": {"Ge": 26, "S": 33, "Sb": 10, "Se": 9}, "shows_crystalline_order": false, "formation_energy_ev_per_atom": -0.206, "r2scan_gap_ev": 1.379, "r2scan_gap_without_tail_states_ev": 1.987, "hse06_gap_ev": 1.833, "hse06_gap_without_tail_states_ev": 2.444, "relaxation": {"converged": true, "steps": 24, "energy_change_ev": -2.45, "largest_force_left_ev_per_angstrom": 0.044}, "structure_from_the_learned_potential": {"cubic_cell_side_angstrom": 12.793, "positions_angstrom": {"Ge": [[9.872, 5.019, 10.546], [11.675, 1.744, 10.499], [10.399, 2.888, 0.606], [4.638, 12.492, 8.247], [1.909, 10.045, 11.897], [6.618, 7.2, 12.257], [5.968, 0.057, 11.622], [3.02, 5.73, 8.321], [9.757, 1.718, 5.554], [7.94, 6.546, 10.215], [1.114, 5.723, 5.77], [6.71, 12.773, 4.799], [12.272, 5.584, 2.269], [9.079, 0.531, 2.751], [12.589, 1.652, 2.889], [7.903, 6.243, 4.885], [1.903, 3.881, 4.398], [0.017, 6.678, 9.041], [12.606, 12.119, 9.129], [5.746, 8.587, 3.443], [0.495, 8.383, 1.848], [8.209, 12.616, 8.568], [1.612, 0.516, 5.96], [6.908, 9.776, 10.013], [12.28, 11.501, 1.059], [5.166, 5.543, 0.632]], "S": [[6.351, 5.722, 8.841], [8.637, 12.54, 6.212], [11.616, 8.141, 7.892], [0.264, 2.432, 5.109], [2.023, 7.362, 9.658], [6.525, 10.847, 8.085], [7.664, 11.339, 11.464], [3.601, 5.186, 11.84], [11.806, 6.102, 10.948], [6.381, 1.405, 8.56], [12.516, 9.39, 12.618], [8.511, 5.958, 2.77], [9.173, 4.566, 12.662], [1.331, 10.533, 9.355], [4.11, 12.256, 10.515], [10.909, 3.403, 2.739], [2.977, 0.575, 3.997], [0.664, 1.391, 9.184], [10.959, 0.178, 3.929], [9.295, 5.602, 6.482], [0.445, 4.826, 7.797], [7.88, 11.523, 3.164], [11.73, 11.556, 7.179], [6.069, 3.544, 1.169], [9.27, 0.945, 0.571], [8.635, 8.518, 9.39], [6.042, 5.159, 5.41], [11.087, 12.37, 10.757], [0.612, 10.464, 3.086], [7.931, 2.044, 3.952], [1.534, 4.419, 2.254], [2.756, 7.075, 6.38], [12.383, 2.71, 12.369]], "Sb": [[7.082, 9.25, 1.202], [0.537, 9.665, 7.016], [3.036, 10.967, 2.468], [6.534, 2.562, 10.864], [3.663, 2.859, 11.078], [4.158, 6.464, 2.997], [3.963, 2.212, 1.133], [9.3, 8.264, 2.754], [4.224, 2.597, 4.862], [7.449, 4.171, 7.268]], "Se": [[5.108, 8.559, 10.903], [5.393, 0.038, 1.136], [2.96, 8.239, 1.378], [1.586, 12.353, 0.056], [7.719, 8.612, 4.998], [3.15, 2.137, 7.171], [12.119, 6.653, 4.535], [9.994, 2.942, 9.331], [4.386, 10.149, 4.59]]}}, "structure_relaxed_by_dft": {"cubic_cell_side_angstrom": 12.793, "positions_angstrom": {"Ge": [[10.093, 5.22, 10.63], [10.804, 1.254, 10.619], [10.537, 2.861, 0.606], [4.462, 12.505, 8.128], [2.127, 9.978, 11.765], [6.702, 7.156, 12.384], [5.74, 0.156, 11.528], [3.224, 6.032, 8.458], [9.377, 1.441, 5.693], [8.212, 6.765, 10.428], [1.285, 5.959, 5.9], [6.287, 12.496, 4.425], [12.571, 5.961, 2.38], [9.013, 0.654, 2.764], [12.532, 1.821, 3.025], [8.031, 6.059, 4.443], [1.918, 3.96, 4.652], [0.216, 6.663, 9.333], [12.333, 11.823, 9.058], [5.922, 8.668, 3.327], [1.08, 8.284, 1.854], [8.028, 12.45, 8.357], [1.077, 0.677, 6.209], [6.971, 9.847, 10.168], [12.09, 11.279, 0.455], [5.243, 5.504, 0.766]], "S": [[6.979, 6.095, 8.669], [8.099, 12.242, 6.013], [11.588, 7.938, 8.28], [0.083, 2.71, 5.254], [2.132, 7.452, 9.987], [6.542, 10.587, 8.156], [7.566, 11.665, 11.362], [3.463, 5.267, 12.19], [12.152, 5.807, 11.2], [6.177, 1.387, 8.416], [0.027, 9.052, 12.672], [8.741, 6.157, 2.359], [9.154, 4.303, 12.42], [1.405, 10.644, 8.783], [3.954, 12.272, 10.391], [10.962, 3.55, 2.648], [2.668, 0.515, 4.377], [12.606, 1.191, 9.05], [10.833, 0.27, 4.04], [9.496, 5.274, 5.865], [0.923, 4.959, 7.977], [7.866, 11.566, 2.917], [11.114, 11.125, 7.331], [6.084, 3.446, 1.036], [9.199, 1.028, 0.618], [8.972, 8.848, 10.221], [6.022, 5.166, 4.708], [11.194, 11.549, 10.978], [0.766, 10.075, 3.271], [8.001, 2.223, 3.916], [1.609, 4.481, 2.516], [2.788, 7.445, 6.513], [12.263, 2.251, 12.222]], "Sb": [[7.053, 9.404, 1.028], [0.18, 9.512, 6.928], [2.82, 11.131, 2.413], [6.301, 2.582, 10.694], [3.438, 3.012, 11.174], [4.46, 6.438, 3.245], [3.881, 2.24, 1.118], [9.346, 8.578, 2.598], [4.013, 2.319, 5.284], [8.042, 4.189, 7.52]], "Se": [[5.235, 8.42, 10.852], [5.211, 0.026, 1.038], [3.456, 8.842, 1.093], [1.596, 12.218, 0.154], [7.924, 8.464, 4.857], [2.802, 1.989, 7.554], [12.257, 6.817, 4.7], [10.296, 3.816, 8.753], [4.832, 10.309, 4.587]]}}, "run_times": ["a learned potential's quench at 0.5 K/ps in LAMMPS, 4 melts to a run, 4 runs (399 to 401 atoms): 6,506 to 8,489 s each on 4 vCPUs (AMD EPYC).", "a learned potential's quench of 6 small cells in LAMMPS (78 atoms): 281 s on 4 vCPUs (AMD EPYC).", "r²SCAN-D3 relaxation, 6 runs (78 to 79 atoms): 89 to 433 s each on 16 vCPUs (AMD EPYC).", "r²SCAN-D3 single point, 6 runs (78 to 79 atoms): 8 to 15 s each on 16 vCPUs (AMD EPYC).", "HSE06 single point, 6 runs (78 to 79 atoms): 20 to 29 s each on 16 vCPUs (AMD EPYC)."]}